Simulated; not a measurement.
{"material": "P4/mmm NbRu(101) on P4₁2₁2 MgAs₄(103)", "family": "metals on semiconductors and insulators", "design": {"substrate": "MgAs4", "film": "NbRu", "fit": 1}, "method": "One abrupt interface between two stoichiometric slabs in vacuum, at 0 K, with the film strained to the substrate. Indices are on the axes of each space group's standard setting. Each crystal was relaxed beforehand in r²SCAN+rVV10 in VASP. The learned potential PET-MAD ranked its faces and endings, and with D3 chose the arrangement, and but for magnetic metals and some other magnets set the film's thinning and inner displacements and each slab's far face, which DFT holds as they are. r²SCAN+rVV10 in our DFT code (PAW, 480 eV, dipole correction) relaxed up to 6 Å on each side of the interface, and the same atoms of each slab alone, for up to three pairs of endings. The values are those of the pair with the highest work of separation less the cost of its two cuts, which is the potential's less what the bare slabs gain in DFT. Band edges are those of the unstrained bulk crystals in HSE06, plus any spin–orbit shift from r²SCAN in VASP, lined up by the atoms' potentials in each slab's middle, and followed to the interface along any field there.", "check_against_measurements": {"summary": "The barriers were compared with published measurements on 249 pairs, whatever face was measured and with a pair's two barriers related by its measured gap, and were 0.45 eV off for electrons and 0.53 for holes (root mean square), with the largest misses on wide gaps. Their differences between two substrates under one metal beat predicting none, though for electrons only narrowly without the gaps of over 5 eV, but those between two metals on one substrate didn't: they were 0.44 eV off against 0.38, though 70% of those measured at 0.2 eV or more had the right sign. The works were compared with those of 62 pairs, mostly from liquid drops on ceramics or glass and then raised by 28% (the median by which the solid metals' calculated surface energies exceed their liquids' measured surface tensions), and were 0.76 J/m² too high on average, most of all on nitrides, SiC and diamond, and their differences were worse than predicting none (1.04 against 0.54 J/m²). The dipole is unchecked. Where two metals' barriers were calculated to differ by 0.65 eV or more, the measured difference was typically a third of that, so a ranking of metals is the calculation's, and may not hold in real contacts. The 25 electron barriers that were calculated at 0.6 eV or less, with 1.5 eV or more for holes, were 0.5 eV too low on average. About a fifth of the library was added after this comparison: most of its magnets, ordered alloys and semimetals, every crystal of over 24 atoms, and those with Pr, Nd or a noble gas. Eleven electron barriers with those metals, seven of them Cr's, were then 0.77 eV off, or 0.43 without Cr on BN, which was 2.2 eV too low. Three more were stopped unfinished.", "properties": {"electron barrier": {"bar": "missed, with an error in a change of substrate of 0.63 eV, against a bar of 0.40 and 1.31 for predicting no change", "least_change_taken_as_resolved": "0.65 eV"}, "hole barrier": {"bar": "missed, with an error in a change of substrate of 0.80 eV, against a bar of 0.40 and 1.71 for predicting no change", "least_change_taken_as_resolved": "0.8 eV"}}, "failed": {"a barrier's change between two metals on one substrate": "an error of 0.44 eV, against a bar of 0.40 and 0.38 for predicting no change", "work of separation": "an error in a change of 1.04 J/m², against a bar of 0.45 and 0.54 for predicting no change"}}, "known_limit": "Against measurements of liquid metals on crystals with a gap, this method's works of separation did worse than predicting no change. They are those of ideal, clean faces, and can be many times the measured ones, above all on diamond, SiC and nitrides.", "warnings": ["Nothing tests how far the two crystals would react in time, or whether this interface could be grown. Other faces, endings or oxygen contents can give very different values."], "caution": "Some of these results are doubtful; see the notes after them.", "substrate": {"formula": "MgAs4", "space_group": "P4_12_12", "lattice_lengths_A": [5.401, 5.401, 15.846], "face": "(103)", "cells_in_the_ending": 1, "outer_planes_before_relaxing": "As₂, As₄ at 0.4 Å, MgAs₂ at 1.0 Å, Mg at 1.2 Å", "on_the_relaxed_bare_face": "each element's outermost atom lies at a depth of 0.0 Å for As and 1.2 Å for Mg", "hse06_gap_eV": 1.4, "r2scan_rvv10_gap_without_spin_orbit_coupling_eV": 1.08, "spin_orbit_coupling_included": true, "bare_ionisation_energy_eV": 5.39, "bare_electron_affinity_eV": 3.98}, "film": {"formula": "NbRu", "space_group": "P4/mmm", "lattice_lengths_A": [3.039, 3.039, 3.399], "face": "(101)", "cells_in_the_ending": 1, "outer_planes_before_relaxing": "NbRu, NbRu at 2.3 Å", "on_the_relaxed_bare_face": "each element's outermost atom lies at a depth of 0.0 Å for Nb and 0.3 Å for Ru", "note": "The lattice lengths are the unstrained crystal's, and the bare levels the strained film's.", "bare_work_function_eV": 4.57}, "fit": "9 cells of NbRu(101) on 1 of MgAs₄(103), with [1-1-1] along [010], in 122.4 Å² and 228 atoms; the film is strained by +1.9% and −3.7% in the plane and +1.4% along its normal", "values": {"electron_barrier_eV": 0.61, "hole_barrier_eV": 0.79, "work_of_separation_J_per_m2": 2.58, "shortest_distance_across_A": 2.43, "interface_dipole_eV": -0.03}, "standard_errors": {}, "definitions": {"electron_barrier_eV": "The substrate's conduction edge less the Fermi level.", "hole_barrier_eV": "The Fermi level less the substrate's valence edge.", "work_of_separation_J_per_m2": "The energy to part the interface into two relaxed slabs, with the film still strained.", "shortest_distance_across_A": "The shortest distance between an atom of the substrate and one of the film.", "interface_dipole_eV": "How far joining raises the film's levels against the substrate's, from where a common vacuum level puts them."}, "search": ["the learned potential PET-MAD, with D3's dispersion, relaxed 64 placings of 2 pairs of endings, and has a work of separation of 2.69 J/m² for this one", "MgAs₄ ends, before relaxing and in one cell of its face, in As₂, As₄ at 0.4 Å, MgAs₂ at 1.0 Å, Mg at 1.2 Å", "NbRu ends, before relaxing and in one cell of its face, in NbRu, NbRu at 2.3 Å"], "other_endings": ["in the same DFT with MgAs₄ ending in As₂, As at 0.4 Å, As₃ at 1.6 Å, MgAs₂ at 2.1 Å (the cut goes through a plane of As₅, and leaves it partly filled, with As₂), which ranks 0.19 J/m² behind: electron barrier 0.74 eV, hole barrier 0.66 eV, dipole −0.06 eV and work of separation 2.45 J/m², with a bare ionisation energy of 5.28 eV for MgAs₄ and Ru–As nearest across (its joined cell's furthest atom, of As, moved 2.72 Å; less sure, for a field in a slab, states deep in a bare slab's gap, a rearranged joined cell and the start of a reaction or of mixing)"], "bonding": "shortest distance across 2.43 Å (Ru–As, the film's atom first); contacts within 1.17 times their covalent radii and 0.7 Å of both atoms' shortest: Ru–As 7.4 per nm² at 2.43–2.81 Å, Nb–As 13.1 per nm² at 2.53–3.09 Å, Ru–Mg 1.6 per nm² at 2.74–3.00 Å, Nb–Mg 1.6 per nm² at 3.10–3.43 Å", "structure": {"cell_A": [[5.401, 0.0, 0.0], [0.0, 22.662, 0.0], [0.0, 0.0, 48.0]], "symbols": "As As As As As As Mg As As Mg Mg As As Mg As As As As As As As As As As As As Mg As As Mg Mg As As Mg As As As As As As As As As As As As Mg As As Mg Mg As As Mg As As As As As As As As As As As As Mg As As Mg Mg As As Mg As As As As As As As As As As As As Mg As As Mg Mg As As Mg As As As As As As As As As As As As Mg As As Mg Mg As As Mg As As As As As As Nb Ru Nb Ru Nb Ru Nb Ru Nb Ru Nb Ru Nb Ru Nb Ru Nb Ru Nb Ru Nb Ru Nb Ru Nb Ru Nb Ru Nb Ru Nb Ru Nb Ru Nb Ru Nb Ru Nb Ru Nb Ru Nb Ru Nb Ru Nb Ru Nb Ru Nb Ru Nb Ru Nb Ru Nb Ru Nb Ru Nb Ru Nb Ru Nb Ru Nb Ru Nb Ru Nb Ru Nb Ru Nb Ru Nb Ru Nb Ru Nb Ru Nb Ru Nb Ru Nb Ru Nb Ru Nb Ru Nb Ru Nb Ru Nb Ru Nb Ru Nb Ru Nb Ru Nb Ru Nb Ru", "substrate_atoms": 120, "positions_from_the_learned_potential_A": [[2.78, 16.49, 6.63], [4.47, 14.96, 7.01], [3.08, 12.94, 6.91], [3.59, 18.64, 7.02], [4.81, 11.22, 7.05], [3.21, 22.64, 7.03], [3.62, 8.9, 7.86], [2.39, 2.16, 7.52], [2.87, 6.36, 7.54], [1.75, 20.59, 8.09], [4.15, 4.2, 8.5], [0.12, 18.44, 8.4], [5.04, 22.51, 8.66], [0.95, 15.83, 8.79], [0.53, 2.09, 9.0], [2.08, 13.37, 9.1], [1.11, 6.03, 9.1], [0.27, 11.73, 9.26], [1.66, 9.72, 9.46], [5.31, 8.08, 9.66], [2.68, 20.33, 10.51], [4.53, 18.8, 10.64], [3.06, 16.81, 10.71], [3.68, 22.51, 10.74], [4.82, 15.15, 10.88], [3.2, 3.82, 10.93], [3.72, 12.68, 11.17], [2.32, 6.04, 11.3], [2.82, 10.16, 11.53], [1.6, 1.76, 11.6], [4.33, 7.98, 12.16], [0.12, 22.25, 12.26], [5.04, 3.72, 12.49], [1.07, 19.72, 12.56], [0.54, 5.92, 12.92], [2.16, 17.25, 12.92], [0.95, 9.93, 13.02], [0.36, 15.63, 13.05], [1.75, 13.59, 13.14], [5.28, 12.08, 13.4], [2.58, 1.52, 14.15], [4.45, 0.01, 14.41], [3.06, 20.63, 14.5], [3.65, 3.67, 14.53], [4.86, 19.01, 14.63], [3.24, 7.68, 14.63], [3.77, 16.54, 14.99], [2.34, 9.88, 15.06], [2.82, 14.01, 15.29], [1.63, 5.62, 15.39], [4.33, 11.84, 15.94], [0.12, 3.45, 16.04], [5.04, 7.58, 16.26], [1.07, 0.92, 16.33], [0.54, 9.78, 16.69], [2.16, 21.11, 16.69], [0.95, 13.79, 16.8], [0.36, 19.49, 16.83], [1.75, 17.45, 16.92], [5.28, 15.94, 17.18], [2.58, 5.38, 17.93], [4.45, 3.87, 18.18], [3.06, 1.83, 18.27], [3.65, 7.53, 18.3], [4.86, 0.21, 18.41], [3.24, 11.54, 18.41], [3.77, 20.4, 18.77], [2.34, 13.74, 18.84], [2.82, 17.87, 19.06], [1.63, 9.48, 19.17], [4.33, 15.7, 19.71], [0.12, 7.31, 19.82], [5.04, 11.44, 20.04], [1.07, 4.78, 20.11], [0.54, 13.64, 20.47], [2.16, 2.31, 20.47], [0.95, 17.65, 20.57], [0.36, 0.68, 20.6], [1.75, 21.31, 20.7], [5.28, 19.8, 20.95], [2.58, 9.24, 21.7], [4.45, 7.73, 21.96], [3.06, 5.69, 22.05], [3.65, 11.39, 22.08], [4.86, 4.07, 22.18], [3.24, 15.4, 22.18], [3.77, 1.6, 22.54], [2.34, 17.6, 22.62], [2.82, 21.73, 22.84], [1.63, 13.34, 22.94], [4.37, 19.55, 23.48], [0.13, 11.2, 23.56], [4.98, 15.3, 23.9], [1.03, 8.69, 23.79], [0.53, 17.47, 24.29], [2.11, 6.23, 24.18], [0.95, 21.48, 24.33], [0.39, 4.55, 24.34], [1.73, 2.47, 24.31], [5.28, 0.94, 24.78], [2.58, 13.2, 25.48], [4.46, 11.65, 25.7], [3.04, 9.64, 25.61], [3.58, 15.35, 26.03], [4.81, 8.01, 25.82], [3.02, 19.19, 25.88], [3.81, 5.55, 26.07], [2.37, 21.46, 26.38], [3.17, 2.99, 26.18], [1.42, 17.24, 26.88], [4.33, 0.88, 27.33], [5.22, 14.72, 27.86], [4.23, 18.6, 27.84], [1.1, 12.44, 27.5], [0.54, 21.59, 28.1], [2.24, 9.93, 27.93], [1.9, 2.19, 27.99], [5.39, 8.76, 28.04], [2.12, 6.2, 27.96], [0.09, 4.8, 27.98], [0.22, 6.69, 41.37], [1.11, 9.2, 41.13], [2.02, 7.95, 39.02], [4.71, 7.94, 39.11], [0.25, 6.71, 36.76], [1.15, 9.23, 36.76], [2.04, 8.01, 34.54], [4.74, 7.98, 34.47], [0.26, 6.75, 32.26], [1.15, 9.29, 32.19], [2.05, 8.06, 29.73], [4.69, 7.96, 30.24], [3.82, 9.21, 41.37], [4.71, 11.72, 41.13], [0.21, 10.47, 39.02], [2.91, 10.46, 39.11], [3.85, 9.23, 36.76], [4.75, 11.75, 36.76], [0.26, 10.51, 34.52], [2.96, 10.53, 34.47], [3.85, 9.28, 32.25], [4.77, 11.82, 32.22], [0.23, 10.62, 29.82], [3.04, 10.6, 30.18], [0.22, 14.25, 41.37], [1.11, 16.75, 41.13], [2.02, 15.5, 39.02], [4.71, 15.5, 39.11], [0.25, 14.27, 36.76], [1.15, 16.78, 36.76], [2.08, 15.55, 34.52], [4.78, 15.56, 34.43], [0.28, 14.3, 32.22], [1.19, 16.79, 32.16], [2.02, 15.5, 29.64], [4.79, 15.55, 30.17], [2.02, 11.73, 41.37], [2.91, 14.24, 41.13], [3.82, 12.98, 39.02], [1.11, 12.98, 39.11], [2.05, 11.75, 36.76], [2.95, 14.27, 36.76], [3.86, 13.05, 34.53], [1.16, 13.04, 34.46], [2.08, 11.81, 32.22], [2.99, 14.32, 32.17], [3.92, 13.1, 29.69], [1.22, 13.06, 30.15], [3.82, 16.77, 41.37], [4.71, 19.27, 41.13], [0.21, 18.02, 39.02], [2.91, 18.02, 39.11], [3.85, 16.78, 36.76], [4.75, 19.3, 36.76], [0.27, 18.06, 34.5], [2.97, 18.05, 34.46], [3.85, 16.82, 32.19], [4.77, 19.28, 32.11], [0.32, 18.03, 29.8], [2.91, 17.95, 29.96], [0.22, 21.8, 41.37], [1.11, 1.65, 41.13], [2.02, 0.39, 39.02], [4.71, 0.39, 39.11], [0.25, 21.82, 36.76], [1.15, 1.68, 36.76], [2.08, 0.41, 34.51], [4.77, 0.42, 34.45], [0.28, 21.79, 32.23], [1.18, 1.65, 32.17], [2.11, 0.33, 29.75], [4.77, 0.4, 30.14], [2.02, 19.28, 41.37], [2.91, 21.79, 41.13], [3.82, 20.54, 39.02], [1.11, 20.53, 39.11], [2.05, 19.3, 36.76], [2.95, 21.82, 36.76], [3.89, 20.55, 34.52], [1.18, 20.56, 34.44], [2.13, 19.28, 32.2], [3.0, 21.79, 32.21], [3.96, 20.52, 29.61], [1.22, 20.53, 30.21], [3.82, 1.66, 41.37], [4.71, 4.16, 41.13], [0.21, 2.91, 39.02], [2.91, 2.91, 39.11], [3.85, 1.68, 36.76], [4.75, 4.19, 36.76], [0.27, 2.92, 34.52], [2.97, 2.94, 34.45], [3.87, 1.65, 32.18], [4.78, 4.21, 32.24], [0.22, 2.92, 29.77], [3.05, 2.98, 30.14], [2.02, 4.18, 41.37], [2.91, 6.68, 41.13], [3.82, 5.43, 39.02], [1.11, 5.43, 39.11], [2.05, 4.19, 36.76], [2.95, 6.71, 36.76], [3.85, 5.46, 34.54], [1.15, 5.45, 34.46], [2.06, 4.17, 32.21], [2.93, 6.72, 32.26], [3.82, 5.5, 29.82], [1.13, 5.48, 30.21]], "relaxed_positions_A": [[2.78, 16.49, 6.63], [4.47, 14.96, 7.01], [3.08, 12.94, 6.91], [3.59, 18.64, 7.02], [4.81, 11.22, 7.05], [3.21, 22.64, 7.03], [3.62, 8.9, 7.86], [2.39, 2.16, 7.52], [2.87, 6.36, 7.54], [1.75, 20.59, 8.09], [4.15, 4.2, 8.5], [0.12, 18.44, 8.4], [5.04, 22.51, 8.66], [0.95, 15.83, 8.79], [0.53, 2.09, 9.0], [2.08, 13.37, 9.1], [1.11, 6.03, 9.1], [0.27, 11.73, 9.26], [1.66, 9.72, 9.46], [5.31, 8.08, 9.66], [2.68, 20.33, 10.51], [4.53, 18.8, 10.64], [3.06, 16.81, 10.71], [3.68, 22.51, 10.74], [4.82, 15.15, 10.88], [3.2, 3.82, 10.93], [3.72, 12.68, 11.17], [2.32, 6.04, 11.3], [2.82, 10.16, 11.53], [1.6, 1.76, 11.6], [4.33, 7.98, 12.16], [0.12, 22.25, 12.26], [5.04, 3.72, 12.49], [1.07, 19.72, 12.56], [0.54, 5.92, 12.92], [2.16, 17.25, 12.92], [0.95, 9.93, 13.02], [0.36, 15.63, 13.05], [1.75, 13.59, 13.14], [5.28, 12.08, 13.4], [2.58, 1.52, 14.15], [4.45, 0.01, 14.41], [3.06, 20.63, 14.5], [3.65, 3.67, 14.53], [4.86, 19.01, 14.63], [3.24, 7.68, 14.63], [3.77, 16.54, 14.99], [2.34, 9.88, 15.06], [2.82, 14.01, 15.29], [1.63, 5.62, 15.39], [4.33, 11.84, 15.94], [0.12, 3.45, 16.04], [5.04, 7.58, 16.26], [1.07, 0.92, 16.33], [0.54, 9.78, 16.69], [2.16, 21.11, 16.69], [0.95, 13.79, 16.8], [0.36, 19.49, 16.83], [1.75, 17.45, 16.92], [5.28, 15.94, 17.18], [2.58, 5.38, 17.93], [4.45, 3.87, 18.18], [3.06, 1.83, 18.27], [3.65, 7.53, 18.3], [4.86, 0.21, 18.41], [3.24, 11.54, 18.41], [3.77, 20.4, 18.77], [2.34, 13.74, 18.84], [2.82, 17.87, 19.06], [1.63, 9.48, 19.17], [4.33, 15.7, 19.71], [0.12, 7.31, 19.82], [5.04, 11.44, 20.04], [1.07, 4.78, 20.11], [0.54, 13.64, 20.47], [2.16, 2.31, 20.47], [0.95, 17.65, 20.57], [0.36, 0.68, 20.6], [1.75, 21.31, 20.7], [5.28, 19.8, 20.95], [2.58, 9.24, 21.7], [4.45, 7.73, 21.96], [3.06, 5.69, 22.05], [3.65, 11.39, 22.08], [4.86, 4.07, 22.18], [3.24, 15.4, 22.18], [3.77, 1.6, 22.54], [2.34, 17.6, 22.62], [2.82, 21.73, 22.84], [1.63, 13.34, 22.94], [4.35, 19.55, 23.48], [0.13, 11.21, 23.58], [4.94, 15.31, 23.93], [1.03, 8.68, 23.81], [0.5, 17.48, 24.28], [2.13, 6.22, 24.2], [0.96, 21.45, 24.33], [0.38, 4.55, 24.36], [1.72, 2.48, 24.37], [5.3, 0.93, 24.82], [2.58, 13.18, 25.49], [4.46, 11.64, 25.71], [3.08, 9.61, 25.62], [3.54, 15.34, 26.04], [4.87, 8.03, 25.9], [3.03, 19.04, 25.92], [3.81, 5.57, 26.13], [2.34, 21.3, 26.36], [3.19, 2.99, 26.23], [1.34, 17.18, 26.89], [4.15, 0.68, 27.29], [5.2, 14.69, 27.91], [4.21, 18.65, 27.98], [1.16, 12.43, 27.56], [0.59, 21.62, 28.14], [2.29, 9.92, 28.02], [1.98, 2.25, 28.13], [5.35, 8.85, 28.13], [2.08, 6.25, 28.02], [0.09, 4.77, 28.03], [-0.19, 6.4, 41.48], [0.71, 8.91, 41.24], [1.61, 7.66, 39.13], [4.31, 7.65, 39.22], [-0.15, 6.42, 36.87], [0.75, 8.94, 36.87], [2.04, 7.99, 34.69], [4.75, 7.99, 34.45], [0.29, 6.78, 32.32], [1.18, 9.31, 32.28], [2.04, 8.09, 29.83], [4.68, 7.93, 30.29], [3.41, 8.92, 41.48], [4.31, 11.42, 41.24], [-0.19, 10.17, 39.13], [2.51, 10.17, 39.22], [3.45, 8.94, 36.87], [4.35, 11.46, 36.87], [0.25, 10.51, 34.69], [2.96, 10.51, 34.45], [3.88, 9.29, 32.31], [4.81, 11.85, 32.31], [0.31, 10.62, 29.93], [3.11, 10.68, 30.24], [-0.19, 13.95, 41.48], [0.71, 16.46, 41.24], [1.61, 15.21, 39.13], [4.31, 15.2, 39.22], [-0.15, 13.97, 36.87], [0.75, 16.49, 36.87], [2.07, 15.55, 34.7], [4.77, 15.55, 34.41], [0.35, 14.33, 32.33], [1.23, 16.83, 32.25], [2.1, 15.53, 29.8], [4.89, 15.6, 30.21], [1.61, 11.44, 41.48], [2.51, 13.94, 41.24], [3.41, 12.69, 39.13], [0.71, 12.69, 39.22], [1.65, 11.46, 36.87], [2.55, 13.97, 36.87], [3.86, 13.04, 34.69], [1.18, 13.04, 34.44], [2.11, 11.81, 32.32], [3.05, 14.35, 32.21], [3.99, 13.1, 29.87], [1.27, 13.09, 30.22], [3.41, 16.47, 41.48], [4.31, 18.98, 41.24], [-0.19, 17.73, 39.13], [2.51, 17.72, 39.22], [3.45, 16.49, 36.87], [4.35, 19.01, 36.87], [0.27, 18.06, 34.69], [2.98, 18.06, 34.4], [3.91, 16.84, 32.29], [4.83, 19.33, 32.2], [0.37, 18.08, 29.94], [2.9, 17.94, 30.06], [-0.19, 21.51, 41.48], [0.71, 1.35, 41.24], [1.61, 0.1, 39.13], [4.31, 0.1, 39.22], [-0.15, 21.53, 36.87], [0.75, 1.38, 36.87], [2.06, 0.41, 34.69], [4.78, 0.43, 34.41], [0.3, 21.84, 32.32], [1.21, 1.71, 32.24], [2.06, 0.41, 29.86], [4.77, 0.41, 30.22], [1.61, 18.99, 41.48], [2.51, 21.5, 41.24], [3.41, 20.25, 39.13], [0.71, 20.24, 39.22], [1.65, 19.01, 36.87], [2.55, 21.53, 36.87], [3.88, 20.58, 34.71], [1.19, 20.55, 34.4], [2.19, 19.34, 32.29], [3.01, 21.83, 32.28], [3.98, 20.59, 29.73], [1.25, 20.59, 30.24], [3.41, 1.36, 41.48], [4.31, 3.87, 41.24], [-0.19, 2.62, 39.13], [2.51, 2.61, 39.22], [3.45, 1.38, 36.87], [4.35, 3.9, 36.87], [0.24, 2.94, 34.67], [2.95, 2.93, 34.43], [3.88, 1.69, 32.28], [4.81, 4.23, 32.31], [0.25, 2.93, 29.93], [3.12, 3.05, 30.21], [1.61, 3.88, 41.48], [2.51, 6.39, 41.24], [3.41, 5.14, 39.13], [0.71, 5.13, 39.22], [1.65, 3.9, 36.87], [2.55, 6.42, 36.87], [3.84, 5.46, 34.68], [1.15, 5.46, 34.46], [2.1, 4.23, 32.3], [2.95, 6.75, 32.32], [3.81, 5.54, 29.88], [1.11, 5.48, 30.27]], "largest_force_eV_per_A": 0.075}, "notes_on_the_results": {"warnings": ["The slab of MgAs₄ carries a field, by which its levels are put 0.29 eV lower at the interface than in its middle. The values are less sure for that.", "Alone, the slab of MgAs₄ has states deep in its gap, as a face that isn't fully reconstructed does. Its bare levels, the dipole and the work may therefore be far from a real surface's, and so may the line-up where the crystals hardly bond.", "The crystals have begun to react or mix, and the values include that. These atoms have lost at least half of their shortest bonds to their own crystal, and are bonded to the other: 1 As of MgAs₄ (from As to Nb) and 2 As of MgAs₄ (from As to Ru)."]}, "run_times": ["structure search with the learned potential PET-MAD and D3 (228 atoms): 645 s on 16 vCPUs (AMD EPYC).", "r²SCAN+rVV10 potentials and edges of a bulk crystal in our DFT code (20 atoms): 9 s on 16 vCPUs (AMD EPYC).", "HSE06 band edges of a bulk crystal in our DFT code (20 atoms): 27 s on 16 vCPUs (AMD EPYC).", "r²SCAN+rVV10 relaxation of a slab in our DFT code, 3 runs (228 atoms): 1,494 to 3,763 s each on 60 vCPUs (AMD EPYC, Intel Xeon).", "r²SCAN+rVV10 single point of a slab in our DFT code, 2 runs (228 atoms): 357 to 397 s each on 60 vCPUs (AMD EPYC, Intel Xeon).", "r²SCAN+rVV10 relaxation of a slab in our DFT code, 3 runs (108 to 120 atoms): 397 to 786 s each on 16 vCPUs (AMD EPYC, Intel Xeon).", "r²SCAN+rVV10 single point of a slab in our DFT code, 3 runs (108 to 120 atoms): 182 to 264 s each on 16 vCPUs (AMD EPYC)."]}